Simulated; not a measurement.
{"formula": "Ba4GeSi", "space_group": "R-3m", "property": "effective masses", "method": {"name": "r²SCAN without spin–orbit coupling or phonons, as the bare bands' conductivity masses, averaged over each edge's carriers at 300 K", "program": "The DFT code and BoltzTraP2 26.3.1"}, "notes": ["The distance to the next band is the least at one k-point, among the states within 0.1 eV of the edge.", "Coordinates of k are in the reciprocal axes of the conventional cell."], "caution": "Some of these results are doubtful; see the notes after them.", "values": {"electron_mass_mₑ": 0.85, "electron_density_of_states_mass_mₑ": 2.2, "effective_density_of_conduction_states_at_300_K_per_cm3": 8e+19, "conduction_bottom_at": "zone-boundary point k = (0, 0.5, 1)", "distance_to_the_next_conduction_band_eV": 0.32, "hole_mass_mₑ": 0.83, "hole_density_of_states_mass_mₑ": 2.5, "effective_density_of_valence_states_at_300_K_per_cm3": 9.8e+19, "valence_top_at": "zone-boundary point k = (0, 0.5, 1)", "distance_to_the_next_valence_band_eV": 0.0}, "structure": {"cell": {"a": 5.66, "c": 27.731}, "sites": [["Ba", "6c", 0, 0, 0.1253], ["Ba", "6c", 0, 0, 0.3753], ["Ge", "3a", 0, 0, 0], ["Si", "3b", 0, 0, 0.5]], "relaxed_in": "r²SCAN", "starting_structure": "a guess, made by putting other elements into another crystal's structure, and relaxing or resizing it with learned potentials"}, "ground_state": {"method": "r²SCAN", "program": "dft", "energy_above_hull_meV_per_atom": 34, "magnetic_order": "none"}, "notes_on_the_results": {"notes": ["Two bands meet at the valence top, to within 5 meV.", "The gap of these bands, 0.18 eV, is well under HSE06's with spin–orbit coupling, 0.33, so their edges may be other states than the real ones, or have other shapes.", "The remaining notes are on the crystal's structure and ground state.", "In r²SCAN, a gap as narrow as this crystal's is often half the real one, or less."], "on_the_method": {"known_error": "These bands' gap is far from HSE06's, which our tests don't cover, and a light band's mass can then be off by a factor of two or more."}}, "run_times": {"this_property": ["r²SCAN single point with band energies (6 atoms, 108 k-points, bands at 32 k-points): 11 s on 4 vCPUs (Intel Xeon).", "r²SCAN single point with band energies, 5 runs (6 atoms, 108 k-points): from 6 s (bands at 177 k-points) to 21 s (bands at 320 k-points) on 16 vCPUs (Intel Xeon), summing to 75 s.", "BoltzTraP2, band interpolation and Boltzmann transport (6 atoms, 5 bands, 601 irreducible k-points): 23 s on 4 vCPUs (AMD EPYC).", "Together these used 22 vCPU-minutes."]}}